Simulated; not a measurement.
{"property": "nucleation of a metal on a surface: a small cluster, flat against heaped", "metal": "Al", "atoms": 3, "substrate": "Ru(0001), with a full layer of H in fcc hollows", "series": ["Al clusters on Ru(0001), with a full layer of H in fcc hollows, by the number of atoms", "Clusters of 3 atoms on Ru(0001), with a full layer of H in fcc hollows, by the metal", "Clusters of 3 Al atoms, by the substrate"], "slab": "The slab was cut from the bulk crystal, with 4 atomic layers. The lowest 2 are held at the bulk's places. Its cell has 80 atoms.", "method": "Plane-wave PAW DFT, with a dipole correction, a 3×3 k-mesh and 0.15 eV of Gaussian smearing, from which the energies are extrapolated to none. r²SCAN+rVV10 (cutoff 510 eV) chose the structures. RPBE (510 eV) and PBEsol (510 eV) relaxed those again wherever they give a value, with no wider search. All are on r²SCAN+rVV10's lattice. In the DFT code each final energy had a search for lower electronic states with collinear spins, which doesn't try every magnetic order. There is no spin–orbit, zero-point or thermal term, and no vibrations were calculated. The free atom is in each method's lowest state, which needn't be the real atom's.", "search": "The learned potentials PET-MAD-S v1.6.0 and PET-OMat-S v1.0.0 (with D3) and a third one relaxed 370 random, grown and altered starts, and any that split or came within 4.3 Å of its periodic image was dropped. r²SCAN+rVV10 at 450 eV on a 2×2 k-mesh shifted off Γ began to relax 16 of their low structures, and went on with 10, of which 5 had the full settings. A potential also chose some of the relaxations' steps, but every structure here ends on DFT's own forces (at most 0.06 eV/Å, or 0.08 in the other relaxed methods).", "definitions": "A cluster is heaped if an atom sits on top of others, or stands over 1.2 Å above one and clearly further from the slab, so an upright one counts. Any other is called flat, and can be tilted, puckered or even three-dimensional. Either may be a saddle. One under which a bond of the slab has parted counts apart, as reacted. Reactions, alloying and defects weren't searched for. But for their difference, the energies are of the lower of flat and heaped, and a positive binding is a gain.", "known_errors": "This method missed our own marks against measurements. In r²SCAN+rVV10, dimers' binding on metals had a median error of 47% (0.09 eV; always guessing the measured median gives 34%), too strong in 6 of 14, with the right sign in 10 of 11 changes over 0.1 eV. Lone atoms' binding, nearly all on metals, had a median error of 26% (0.53 eV; always guessing the measured median gives 15%), too strong in 21 of 26, with the right sign in 48 of 62 changes over 0.1 eV. Whether the flat cluster of six is the lower gave the observed wetting in 50 of 59 pairs, and wrongly said 'wets' in 9 and 'does not wet' in 0, while guessing that metals alone are wetted gets 50. No nitride, silica or passivated face was among these. A search of twice the effort from another seed, on 25 random pairs of this sort, ended over 0.1 eV lower for 8 of 129 structures and as much higher for 1 (by at most 1.2 eV, or 11% of that one's binding against free atoms). It found 6 forms that the first hadn't, and missed 3. With a denser mesh (and a metal one layer thicker) or a wider sheet, the binding per atom of 12 clusters of four against free atoms moved by at most 0.09 eV (2%). Heaped less flat moved by at most 0.11 eV (10% of its mean size), but for one case whose new search missed the lowest heap, by 2.0 eV.", "doubts": ["Some of these results are doubtful; see the notes after them."], "energies_eV": {"heaped less flat, for the whole cluster (positive if flat is lower)": {"r²SCAN+rVV10": 1.24, "RPBE": 0.85, "PBEsol": 1.32}, "binding per atom, against lone adatoms": {"r²SCAN+rVV10": 0.49, "RPBE": 0.45, "PBEsol": 0.5}, "binding of the last atom, against a lone adatom": {"r²SCAN+rVV10": 0.7, "RPBE": 0.67}, "energy per atom over the bulk metal": {"r²SCAN+rVV10": 0.24, "RPBE": 0.37, "PBEsol": 0.21}, "binding per atom, against free atoms": {"r²SCAN+rVV10": 3.5, "RPBE": 2.79, "PBEsol": 3.6}}, "agreement_on_the_sign": {"heaped less flat, for the whole cluster (positive if flat is lower)": "all 3 methods agree", "binding per atom, against lone adatoms": "all 3 methods agree"}, "changes_of_form": ["Of the heaped structures that r²SCAN+rVV10 followed, 4 became flat. So the one that is given may be barely stable, or a saddle."], "reacted_over_the_lowest_intact_in_r²SCAN+rVV10_eV": -0.13, "structures_in_r²SCAN+rVV10": {"surface_cell_ang": [[10.79, 0.0], [-5.39, 9.34]], "flat": {"shape": "a line", "raised_atoms": 0, "distances_between_neighbours_ang": [2.58, 2.58], "each_atom's_nearest_in_the_slab_ang": ["H 1.99, H 2.01, H 2.17, Ru 2.55, Ru 2.59, Ru 2.63", "H 2.03, H 2.26, H 2.26, Ru 2.56, Ru 2.68, Ru 2.68", "H 1.99, H 2.01, H 2.17, Ru 2.55, Ru 2.59, Ru 2.63"], "heights_over_the_clean_slab's_highest_atom_but_H_ang": [2.1, 2.17, 2.1], "largest_move_of_a_slab_atom_but_H_ang": 0.1, "atoms'_Hirshfeld_moments_muB": [0.0, 0.0, 0.0], "moment_of_the_cell_muB": 0.0, "work_function_eV": 4.54, "binding_within_the_cluster_lifted_off_and_frozen_eV": 3.43, "binding_of_that_frozen_cluster_to_the_slab_eV": 7.07, "distance_to_its_periodic_image_ang": 5.6, "atoms_from_its_middle_ang": ["Al -2.58 0.00 -0.02", "Al 0.00 0.00 0.05", "Al 2.58 0.00 -0.02"], "nearest_slab_atoms_ang": ["H -2.73 -1.68 -1.08", "H 2.73 -1.68 -1.08", "H -4.11 0.79 -1.05", "H 4.11 0.79 -1.05", "H 0.00 -1.68 -1.10", "H -1.35 1.56 -0.87", "H 1.34 1.56 -0.87", "Ru -2.69 1.54 -2.05", "Ru 2.69 1.54 -2.05", "Ru 0.00 1.51 -2.02", "Ru 1.33 -0.84 -2.12", "Ru -1.33 -0.84 -2.12", "Ru -4.05 -0.83 -2.04", "Ru 4.05 -0.83 -2.04", "H -2.76 3.08 -1.08", "H 2.76 3.08 -1.08", "H 0.00 3.11 -1.14", "H -5.39 -1.57 -1.02"]}, "heaped": {"shape": "planar", "raised_atoms": 1, "distances_between_neighbours_ang": [2.59, 2.59, 2.81], "each_atom's_nearest_in_the_slab_ang": ["H 3.46", "H 1.92, H 1.98, Ru 2.54, Ru 2.57, Ru 2.63", "H 1.92, H 1.98, Ru 2.54, Ru 2.57, Ru 2.63"], "heights_over_the_clean_slab's_highest_atom_but_H_ang": [4.27, 2.1, 2.1], "largest_move_of_a_slab_atom_but_H_ang": 0.08, "bader_charge_e": 2.53, "atoms'_Hirshfeld_moments_muB": [0.4, 0.1, 0.1], "moment_of_the_cell_muB": 0.6, "work_function_eV": 4.42, "binding_within_the_cluster_lifted_off_and_frozen_eV": 4.09, "binding_of_that_frozen_cluster_to_the_slab_eV": 5.16, "distance_to_its_periodic_image_ang": 8.0, "atoms_from_its_middle_ang": ["Al 0.00 -0.13 1.45", "Al -1.40 0.07 -0.72", "Al 1.40 0.07 -0.72"], "nearest_slab_atoms_ang": ["H -2.78 0.89 -1.78", "H 2.78 0.88 -1.78", "H -1.42 -1.61 -1.78", "H 1.42 -1.61 -1.78", "H 0.00 1.60 -1.55", "Ru 1.34 1.61 -2.74", "Ru -1.34 1.61 -2.74", "Ru -2.72 -0.76 -2.77", "Ru 2.72 -0.76 -2.77", "Ru 0.00 -0.76 -2.79", "H -4.03 -1.51 -1.76", "H 4.03 -1.51 -1.76", "H 1.42 3.16 -1.78", "H -1.42 3.16 -1.78"]}, "reacted": {"shape": "planar", "distances_between_neighbours_ang": [2.53, 2.56], "each_atom's_nearest_in_the_slab_ang": ["H 1.73, Ru 2.49, Ru 2.52, Ru 2.59", "H 1.81, Ru 2.58, Ru 2.58, Ru 2.59", "H 1.95, H 1.96, Ru 2.55, Ru 2.57, Ru 2.61"], "heights_over_the_clean_slab's_highest_atom_but_H_ang": [2.03, 2.11, 2.07], "slab_bonds_parted": {"H–Ru": 5}, "largest_move_of_a_slab_atom_but_H_ang": 0.18, "atoms'_Hirshfeld_moments_muB": [0.0, 0.0, 0.0], "moment_of_the_cell_muB": 0.0, "work_function_eV": 4.44, "distance_to_its_periodic_image_ang": 7.2, "atoms_from_its_middle_ang": ["Al 2.15 0.82 -0.04", "Al -0.40 0.66 0.04", "Al -1.75 -1.48 0.00"], "nearest_slab_atoms_ang": ["H 3.56 -0.17 -0.26", "H -0.98 2.35 -0.28", "H -3.23 -0.71 -1.01", "H -1.77 -3.16 -1.00", "H 3.57 2.17 -0.80", "H 1.00 2.53 -0.85", "Ru 2.31 2.39 -1.96", "Ru 0.92 0.06 -2.10", "Ru -3.13 -2.30 -1.98", "Ru -0.37 -2.31 -2.00", "H 0.87 -1.31 -1.02", "Ru -0.46 2.38 -1.89", "Ru 3.63 0.02 -2.01", "Ru -1.77 0.08 -2.09", "H -4.45 -3.05 -0.98", "H 0.92 -3.19 -1.01", "H 2.32 4.00 -1.07"]}}, "lone_adatom": {"binding_against_the_free_atom_eV": {"r²SCAN+rVV10": 3.01, "RPBE": 2.34, "PBEsol": 3.1}, "in_r²SCAN+rVV10": {"each_atom's_nearest_in_the_slab_ang": ["H 1.96, H 1.96, H 1.96, Ru 2.59, Ru 2.59, Ru 2.59"], "heights_over_the_clean_slab's_highest_atom_but_H_ang": [2.09], "largest_move_of_a_slab_atom_but_H_ang": 0.07, "bader_charge_e": 1.29, "atoms'_Hirshfeld_moments_muB": [0.5], "moment_of_the_cell_muB": 0.1, "work_function_eV": 4.76}}, "free_atom's_unpaired_electrons": {"r²SCAN+rVV10": 1.0, "RPBE": 1.0, "PBEsol": 1.0}, "bulk_metal_cohesive_energy_eV": {"r²SCAN+rVV10": 3.74, "RPBE": 3.16, "PBEsol": 3.81}, "clean_slab_in_r²SCAN+rVV10": {"work_function_eV": 5.06}, "other_runs": "Those of the lone adatom, the clean slab and the other references are in this pair's record of two atoms, and each smaller cluster's in its own.", "notes_on_the_results": {"doubts": ["With 2 and 3 Al a reacted structure lies lower in r²SCAN+rVV10, so the intact ones that the energies use are only metastable."]}, "run_times": ["relaxations with a learned potential, and not DFT, 4 runs (83 atoms): 1 to 19 s each on one shared H100.", "search for a cluster's structures on the learned potential PET-MAD-S v1.6.0 (83 atoms): 542 s on 8 vCPUs (AMD EPYC).", "search for a cluster's structures on the learned potential PET-OMat-S v1.0.0 (83 atoms): 293 s on 8 vCPUs (AMD EPYC).", "r²SCAN+rVV10 points of a first look at a cluster, in the DFT code, 7 runs (83 atoms): 86 to 155 s each on 8 vCPUs (AMD EPYC 9755, Intel Xeon).", "r²SCAN+rVV10 points of a first look at a cluster (first steps chosen on PET-MAD-S v1.6.0, corrected to them), in the DFT code, 7 runs (83 atoms): 94 to 138 s each on 8 vCPUs (AMD EPYC, AMD EPYC 9755, Intel Xeon).", "r²SCAN+rVV10 points of a first look at a cluster (first steps chosen on PET-OMat-S v1.0.0, corrected to them), in the DFT code, 2 runs (83 atoms): 83 to 176 s each on 8 vCPUs (AMD EPYC, Intel Xeon).", "r²SCAN+rVV10 points that relax a cluster (first steps chosen on PET-MAD-S v1.6.0, corrected to them), in the DFT code, 5 runs (83 atoms): 69 to 666 s each on 8 vCPUs (AMD EPYC, AMD EPYC 9755, Intel Xeon).", "r²SCAN+rVV10 points that relax a cluster, with the search for lower states (first steps chosen on PET-MAD-S v1.6.0, corrected to them), in the DFT code, 2 runs (83 atoms): 764 to 1,001 s each on 16 vCPUs (AMD EPYC, Intel Xeon).", "r²SCAN+rVV10 points that relax a cluster, with the search for lower states, in the DFT code, 3 runs (83 atoms): 957 to 2,758 s each on 16 vCPUs (AMD EPYC, Intel Xeon 6975P-C).", "RPBE points that relax a cluster, with the search for lower states (first steps chosen on PET-MAD-S v1.6.0, corrected to them), in the DFT code (83 atoms): 677 s on 16 vCPUs (Intel Xeon).", "PBEsol points that relax a cluster, with the search for lower states (first steps chosen on PET-MAD-S v1.6.0, corrected to them), in the DFT code (83 atoms): 939 s on 16 vCPUs (Intel Xeon).", "r²SCAN+rVV10 single points of a cluster lifted off its slab, with the search for lower states, in the DFT code, 2 runs (3 atoms): 128 to 179 s each on 8 vCPUs (Intel Xeon).", "RPBE points that relax a cluster, with the search for lower states, in the DFT code (83 atoms): 657 s on 16 vCPUs (Intel Xeon).", "PBEsol points that relax a cluster, with the search for lower states, in the DFT code (83 atoms): 1,354 s on 16 vCPUs (Intel Xeon)."]}